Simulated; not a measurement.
{"formula": "Fr2PdP2", "space_group": "Cmcm", "property": "relaxed structure and formation energy", "method": {"name": "r²SCAN+rVV10", "program": "dft", "known_error": "On compounds with a large volume per atom in our tests, it missed measured formation enthalpies by 0.06 eV per atom and volumes by 1.7% on average."}, "notes": ["The values with spin–orbit coupling rest on a further run, with no atom moved. All the others leave it out.", "The hull is built from a list of measured and predicted phases of these elements, in the same method. Most of those were relaxed by a learned potential and then loosely by DFT, which in a few left the potential's cell as it was.", "A label such as Fr1 counts that element's sites, in the structure's order.", "Our list of phases has no other structure of this formula, so none was compared.", "Nearly all the compounds of Fr from which the hull is built are copies of like elements' compounds, so a missing competing phase is likelier than usual.", "Francium has no stable isotope, so this crystal is radioactive."], "caution": "Some of these results are doubtful; see the notes after them.", "structure": {"cell": {"a": 6.966, "b": 15.027, "c": 6.226}, "sites": [["Fr", "4c", 0, 0.2143, 0.25], ["Fr", "4c", 0, 0.5861, 0.25], ["Pd", "4a", 0, 0, 0], ["P", "8g", 0.1555, 0.9014, 0.25]], "relaxed_in": "r²SCAN+rVV10", "before_relaxation": {"source": "a guess, made by putting other elements into another crystal's structure, with its cell estimated from like compounds, by learned potentials and a fit to DFT's volumes", "space_group": "Cmcm", "cell": {"a": 7, "b": 15.126, "c": 6.297}, "sites": [["Fr", "4c", 0, 0.214, 0.25], ["Fr", "4c", 0, 0.5842, 0.25], ["Pd", "4a", 0, 0, 0], ["P", "8g", 0.1572, 0.8997, 0.25]]}}, "values": {"formation_energy_eV_per_atom": -0.612, "energy_above_hull_meV_per_atom": 0, "band_gap_eV": 1.02, "gap_is_direct": false, "least_direct_gap_eV": 1.21, "density_g_per_cm3": 6.26, "volume_Å3_per_atom": 32.59, "magnetic_order": "none", "formation_energy_with_spin_orbit_eV_per_atom": -0.616, "band_gap_with_spin_orbit_eV": 1.03, "least_direct_gap_with_spin_orbit_eV": 1.19, "dimensions_of_bonding": 3, "is_polar": false, "nearest_neighbours_Å": {"P–P": 2.17, "Pd–P": 2.41, "Fr–Pd": 3.58, "Fr–P": 3.67}, "neighbours": {"Fr1": "2 Pd at 3.58 Å, 6 P (2 at 3.70 and 4 at 3.73 Å) and 4 Fr (2 at 3.98 and 2 at 4.32 Å)", "Fr2": "6 P (2 at 3.67 and 4 at 3.94 Å), 6 Fr (2 at 3.98, 2 at 4.05 and 2 at 4.32 Å) and 4 Pd at 4.03 Å", "Pd": "4 P at 2.41 Å, 2 Pd at 3.11 Å and 2 Fr at 3.58 Å", "P": "1 P at 2.17 Å, 2 Pd at 2.41 Å and 6 Fr at 3.67 to 3.94 Å"}, "lowest_mixture_of_other_formulas": [{"formula": "Fr4P3", "space_group": "Cmcm", "share_of_atoms": 0.467, "formation_energy_eV_per_atom": -0.473, "structure_is_by_analogy": true}, {"formula": "FrPd2P2", "space_group": "C2/m", "share_of_atoms": 0.444, "formation_energy_eV_per_atom": -0.568, "structure_is_by_analogy": true}, {"formula": "Fr2PdP", "space_group": "Amm2", "share_of_atoms": 0.089, "formation_energy_eV_per_atom": -0.395, "structure_is_by_analogy": true}], "energy_above_that_mixture_meV_per_atom": -103}, "notes_on_the_results": {"notes": ["DFT reaches this structure both by itself and after a learned potential has taken the relaxation's first steps. No distortion of lower symmetry was looked for, except any that an order of spins or orbitals brings, so the crystal may be unstable against one.", "Through its 4 P, Pd shares edges with 2 Pd. That count leaves out Fr.", "The formation energy is relative to bcc Fr (a calculated form, as the solid has never been made), fcc Pd (ferromagnetic in r²SCAN+rVV10, unlike the real metal; the moments lower that metal by about 10 meV per Pd atom) and black P (measured enthalpies usually start from red P or else from white P, which lies higher).", "The relaxed crystal is itself among the listed phases, one built by analogy with a form of Cs₂PdP₂.", "No moments survive from a start with parallel spins.", "The band gap is indirect, from a point near k = (0, 0, 0.47) to a point near k = (0.37, 0.99, 0.28). The least direct gap lies at Γ. Here k is in the reciprocal axes of the conventional cell.", "At its size, the gap in r²SCAN+rVV10 is typically 20 to 40% too narrow, by our tests, and can be under half the real one."]}, "run_times": {"relaxation_and_ground_state": ["The learned potential PET-MAD, first guess at the structure, which DFT may not use (10 atoms): 9 s on 4 vCPUs (AMD EPYC).", "r²SCAN+rVV10 single point, 4 runs (10 atoms): from 16 s (24 k-points) to 47 s (36 k-points, spin-polarised) on 4 vCPUs, summing to 2.1 min.", "r²SCAN+rVV10 relaxation, 3 runs (10 atoms): from 86 s (36 k-points, 2 steps) to 2.0 min (24 k-points, 4 steps) on 4 vCPUs, summing to 5.2 min.", "r²SCAN+rVV10 single point with band energies (10 atoms, 36 k-points, bands at 52 k-points): 11 s on 16 vCPUs (AMD EPYC).", "r²SCAN+rVV10 single point with band energies, 2 runs (10 atoms, 36 k-points): 20 s (bands at 22 k-points) and 59 s (bands at 30 k-points) on 4 vCPUs.", "r²SCAN+rVV10+SOC single point with band energies (10 atoms, 24 k-points, bands at 11 k-points): 41 s on 16 vCPUs (Intel Xeon).", "Together these used 49 vCPU-minutes."]}}